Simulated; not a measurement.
{"formula": "Fr4RbBr5", "space_group": "Immm", "property": "Bader charges", "method": {"name": "r²SCAN+rVV10, with Bader's analysis of the density", "program": "our DFT code", "known_error": "In our tests on over 100 crystals, our DFT code's and VASP's mean charges of an element differed by 0.01 e in the median, and by about 0.3 e at most, in perchlorates, where our DFT code's match a calculation with all the electrons."}, "notes": ["A Bader charge is not an oxidation state: in a salt it's usually smaller, and in an alloy it also counts how the atoms share the space.", "Our own script averages the atoms' charges, and gives any maximum of the density on a bond between two like atoms of a non-metal or metalloid to those atoms.", "The values leave out spin–orbit coupling.", "The remaining notes are on the crystal's structure and ground state.", "Nearly all the compounds of Fr from which the hull is built are copies of like elements' compounds, so a missing competing phase is likelier than usual.", "The gap of a halide in r²SCAN+rVV10 is typically 25 to 35% too narrow, by our tests.", "With spin–orbit coupling a gap in r²SCAN+rVV10 is usually too narrow, so it needn't be nearer the real one than the gap without."], "values": {"mean_charges_e": {"Fr": 0.84, "Rb": 0.85, "Br": -0.84}, "mean_basin_volumes_Å3": {"Fr": 45.9, "Rb": 31.3, "Br": 48.6}}, "structure": {"cell": {"a": 5.102, "b": 7.28, "c": 25.835}, "sites": [["Fr", "4i", 0, 0, 0.1945], ["Fr", "4i", 0, 0, 0.3998], ["Rb", "2a", 0, 0, 0], ["Br", "2d", 0.5, 0, 0.5], ["Br", "4j", 0.5, 0, 0.0903], ["Br", "4j", 0.5, 0, 0.2965]], "relaxed_in": "r²SCAN+rVV10", "starting_structure": "a guess, made by putting other elements into another crystal's structure, with its cell estimated from like compounds, by learned potentials and a fit to DFT's volumes"}, "ground_state": {"method": "r²SCAN+rVV10", "program": "our DFT code", "energy_above_hull_meV_per_atom": 51, "magnetic_order": "none"}, "notes_on_the_results": {"notes": ["The basins leave out 4% of the cell, where the density is under 0.001 electrons per bohr³."]}, "run_times": {"this_property": ["Our DFT code, r²SCAN+rVV10 single point with Bader charges (10 atoms, 80 k-points): 72 s on 4 vCPUs (Intel Xeon)."]}}